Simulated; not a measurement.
{"material": "Pm-3m FeCo(110) on P4/nmm NaMgAs(101)", "family": "metals on semiconductors and insulators", "design": {"substrate": "NaMgAs", "film": "FeCo", "fit": 1}, "method": "One abrupt interface between two stoichiometric slabs in vacuum, at 0 K, with the film strained to the substrate. Indices are on the axes of each space group's standard setting. Each crystal was relaxed beforehand in r²SCAN+rVV10 in VASP. The learned potential PET-MAD ranked its faces and endings, and with D3 chose the arrangement, and but for magnetic metals and some other magnets set the film's thinning and inner displacements and each slab's far face, which DFT holds as they are. r²SCAN+rVV10 in our DFT code (PAW, 480 eV, dipole correction) relaxed up to 6 Å on each side of the interface, and the same atoms of each slab alone, for up to three pairs of endings. The values are those of the pair with the highest work of separation less the cost of its two cuts, which is the potential's less what the bare slabs gain in DFT. Band edges are those of the unstrained bulk crystals in HSE06, plus any spin–orbit shift from r²SCAN in VASP, lined up by the atoms' potentials in each slab's middle, and followed to the interface along any field there.", "check_against_measurements": {"summary": "The barriers were compared with published measurements on 249 pairs, whatever face was measured and with a pair's two barriers related by its measured gap, and were 0.45 eV off for electrons and 0.53 for holes (root mean square), with the largest misses on wide gaps. Their differences between two substrates under one metal beat predicting none, though for electrons only narrowly without the gaps of over 5 eV, but those between two metals on one substrate didn't: they were 0.44 eV off against 0.38, though 70% of those measured at 0.2 eV or more had the right sign. The works were compared with those of 62 pairs, mostly from liquid drops on ceramics or glass and then raised by 28% (the median by which the solid metals' calculated surface energies exceed their liquids' measured surface tensions), and were 0.76 J/m² too high on average, most of all on nitrides, SiC and diamond, and their differences were worse than predicting none (1.04 against 0.54 J/m²). The dipole is unchecked. Where two metals' barriers were calculated to differ by 0.65 eV or more, the measured difference was typically a third of that, so a ranking of metals is the calculation's, and may not hold in real contacts. The 25 electron barriers that were calculated at 0.6 eV or less, with 1.5 eV or more for holes, were 0.5 eV too low on average. About a fifth of the library was added after this comparison: most of its magnets, ordered alloys and semimetals, every crystal of over 24 atoms, and those with Pr, Nd or a noble gas. Eleven electron barriers with those metals, seven of them Cr's, were then 0.77 eV off, or 0.43 without Cr on BN, which was 2.2 eV too low. Three more were stopped unfinished.", "properties": {"electron barrier": {"bar": "missed, with an error in a change of substrate of 0.63 eV, against a bar of 0.40 and 1.31 for predicting no change", "least_change_taken_as_resolved": "0.65 eV"}, "hole barrier": {"bar": "missed, with an error in a change of substrate of 0.80 eV, against a bar of 0.40 and 1.71 for predicting no change", "least_change_taken_as_resolved": "0.8 eV"}}, "failed": {"a barrier's change between two metals on one substrate": "an error of 0.44 eV, against a bar of 0.40 and 0.38 for predicting no change", "work of separation": "an error in a change of 1.04 J/m², against a bar of 0.45 and 0.54 for predicting no change"}}, "known_limit": "Against measurements of liquid metals on crystals with a gap, this method's works of separation did worse than predicting no change. They are those of ideal, clean faces, and can be many times the measured ones, above all on diamond, SiC and nitrides.", "warnings": ["Nothing tests how far the two crystals would react in time, or whether this interface could be grown. Other faces, endings or oxygen contents can give very different values."], "caution": "Some of these results are doubtful; see the notes after them.", "substrate": {"formula": "NaMgAs", "space_group": "P4/nmm", "lattice_lengths_A": [4.365, 4.365, 7.084], "face": "(101)", "cells_in_the_ending": 1, "outer_planes_before_relaxing": "Na, Mg at 0.5 Å, As₂ at 1.4 Å, Mg at 2.4 Å", "on_the_relaxed_bare_face": "each element's outermost atom lies at a depth of 0.0 Å for Na, 0.2 Å for Mg and 0.8 Å for As", "hse06_gap_eV": 1.76, "r2scan_rvv10_gap_without_spin_orbit_coupling_eV": 1.73, "spin_orbit_coupling_included": true, "bare_ionisation_energy_eV": 3.65, "bare_electron_affinity_eV": 1.89}, "film": {"formula": "FeCo", "space_group": "Pm-3m", "lattice_lengths_A": [2.828, 2.828, 2.828], "face": "(110)", "cells_in_the_ending": 1, "outer_planes_before_relaxing": "FeCo, FeCo at 2.0 Å", "on_the_relaxed_bare_face": "each element's outermost atom lies at a depth of 0.0 Å for Fe and 0.0 Å for Co", "note": "The lattice lengths are the unstrained crystal's, and the bare levels the strained film's.", "bare_work_function_eV": 4.89}, "fit": "6 cells of FeCo(110) on 2 of NaMgAs(101), with [1-10] along [10-1], in 72.6 Å² and 132 atoms; the film is strained by +4.0% and +2.9% in the plane and −3.8% along its normal", "values": {"electron_barrier_eV": 1.16, "hole_barrier_eV": 0.6, "work_of_separation_J_per_m2": 1.29, "shortest_distance_across_A": 2.49, "interface_dipole_eV": 1.84}, "standard_errors": {}, "definitions": {"electron_barrier_eV": "The substrate's conduction edge less the Fermi level.", "hole_barrier_eV": "The Fermi level less the substrate's valence edge.", "work_of_separation_J_per_m2": "The energy to part the interface into two relaxed slabs, with the film still strained.", "shortest_distance_across_A": "The shortest distance between an atom of the substrate and one of the film.", "interface_dipole_eV": "How far joining raises the film's levels against the substrate's, from where a common vacuum level puts them."}, "search": ["the learned potential PET-MAD, with D3's dispersion, relaxed 32 placings, and has a work of separation of 1.37 J/m² for this one", "NaMgAs ends, before relaxing and in one cell of its face, in Na, Mg at 0.5 Å, As₂ at 1.4 Å, Mg at 2.4 Å", "FeCo ends, before relaxing and in one cell of its face, in FeCo, FeCo at 2.0 Å", "the potential has no spin, and was given Cr in place of Fe and Ni in place of Co", "in the search, ferromagnetic FeCo kept its bulk's structure throughout"], "other_endings": [], "bonding": "shortest distance across 2.49 Å (Fe–As, the film's atom first); contacts within 1.17 times their covalent radii and 0.7 Å of both atoms' shortest: Fe–As 2.8 per nm² at 2.49–2.50 Å, Co–Mg 4.1 per nm² at 2.54–2.79 Å, Co–Na 4.1 per nm² at 2.71–3.37 Å, Co–As 1.4 per nm² at 2.73 Å, Fe–Mg 5.5 per nm² at 2.83–2.88 Å, Fe–Na 2.8 per nm² at 3.15–3.16 Å", "structure": {"cell_A": [[0.0, 8.321, 0.0], [-8.731, 0.0, 0.0], [0.0, 0.0, 43.2]], "symbols": "Na Mg As As Mg Na Na Mg As As Mg Na Na Mg As As Mg Na Na Mg As As Mg Na Na Mg As As Mg Na Na Mg As As Mg Na Na Mg As As Mg Na Na Mg As As Mg Na Na Mg As As Mg Na Na Mg As As Mg Na Fe Co Fe Co Fe Co Fe Co Fe Co Fe Co Fe Co Fe Co Fe Co Fe Co Fe Co Fe Co Fe Co Fe Co Fe Co Fe Co Fe Co Fe Co Fe Co Fe Co Fe Co Fe Co Fe Co Fe Co Fe Co Fe Co Fe Co Fe Co Fe Co Fe Co Fe Co Fe Co Fe Co Fe Co Fe Co Fe Co", "substrate_atoms": 60, "positions_from_the_learned_potential_A": [[-4.37, 4.24, 7.4], [-4.36, 7.5, 7.64], [-2.18, 6.19, 8.19], [-4.36, 1.61, 8.62], [-2.18, 0.34, 9.37], [-2.18, 3.69, 9.94], [-4.36, 6.46, 10.81], [-4.36, 1.43, 11.26], [-2.18, 0.13, 12.07], [-4.37, 3.91, 12.29], [-2.18, 2.6, 13.1], [-2.18, 5.94, 13.6], [-4.37, 0.39, 14.46], [-4.37, 3.74, 14.96], [-2.18, 2.43, 15.77], [-4.37, 6.2, 16.01], [-2.18, 4.89, 16.82], [-2.18, 8.23, 17.32], [-4.37, 2.68, 18.18], [-4.37, 6.03, 18.68], [-2.17, 4.73, 19.53], [-4.37, 8.31, 19.84], [-1.96, 7.15, 20.82], [-2.4, 2.01, 20.63], [-4.31, 5.19, 21.58], [-4.4, 0.1, 22.44], [-2.39, 7.19, 23.55], [-4.34, 2.74, 22.81], [-2.46, 1.47, 24.0], [-2.13, 4.51, 23.72], [-0.0, 4.24, 7.4], [-8.73, 7.5, 7.64], [-6.54, 6.19, 8.19], [-8.73, 1.61, 8.62], [-6.55, 0.34, 9.37], [-6.55, 3.69, 9.94], [-8.73, 6.46, 10.81], [-8.73, 1.43, 11.26], [-6.55, 0.13, 12.07], [0.0, 3.91, 12.29], [-6.55, 2.6, 13.1], [-6.55, 5.94, 13.6], [0.0, 0.39, 14.46], [0.0, 3.74, 14.96], [-6.55, 2.43, 15.77], [0.0, 6.2, 16.01], [-6.55, 4.89, 16.82], [-6.55, 8.23, 17.32], [0.0, 2.68, 18.18], [0.0, 6.03, 18.68], [-6.57, 4.74, 19.57], [-8.73, 0.21, 19.81], [-6.7, 7.19, 20.65], [-6.35, 2.03, 20.66], [-0.05, 3.95, 21.33], [-8.67, 7.9, 23.83], [-6.09, 7.38, 24.17], [-0.05, 2.51, 24.12], [-6.25, 1.74, 24.04], [-6.77, 4.7, 23.65], [-7.42, 4.78, 35.8], [-0.15, 2.7, 35.8], [-7.42, 2.7, 33.87], [-0.15, 4.78, 33.87], [-7.42, 4.78, 31.95], [-0.15, 2.7, 31.95], [-7.42, 2.7, 30.03], [-0.15, 4.78, 30.03], [-7.42, 4.78, 28.1], [-0.15, 2.7, 28.1], [-7.42, 2.7, 26.18], [-0.15, 4.78, 26.18], [-7.42, 0.62, 35.8], [-0.15, 6.86, 35.8], [-7.42, 6.86, 33.87], [-0.15, 0.62, 33.87], [-7.42, 0.62, 31.95], [-0.15, 6.86, 31.95], [-7.42, 6.86, 30.03], [-0.15, 0.62, 30.03], [-7.42, 0.62, 28.1], [-0.15, 6.86, 28.1], [-7.42, 6.86, 26.18], [-0.15, 0.62, 26.18], [-1.6, 4.78, 35.8], [-3.06, 2.7, 35.8], [-1.6, 2.7, 33.87], [-3.06, 4.78, 33.87], [-1.6, 4.78, 31.95], [-3.06, 2.7, 31.95], [-1.6, 2.7, 30.03], [-3.06, 4.78, 30.03], [-1.6, 4.78, 28.1], [-3.06, 2.7, 28.1], [-1.6, 2.7, 26.18], [-3.06, 4.78, 26.18], [-1.6, 0.62, 35.8], [-3.06, 6.86, 35.8], [-1.6, 6.86, 33.87], [-3.06, 0.62, 33.87], [-1.6, 0.62, 31.95], [-3.06, 6.86, 31.95], [-1.6, 6.86, 30.03], [-3.06, 0.62, 30.03], [-1.6, 0.62, 28.1], [-3.06, 6.86, 28.1], [-1.6, 6.86, 26.18], [-3.06, 0.62, 26.18], [-4.51, 4.78, 35.8], [-5.97, 2.7, 35.8], [-4.51, 2.7, 33.87], [-5.97, 4.78, 33.87], [-4.51, 4.78, 31.95], [-5.97, 2.7, 31.95], [-4.51, 2.7, 30.03], [-5.97, 4.78, 30.03], [-4.51, 4.78, 28.1], [-5.97, 2.7, 28.1], [-4.51, 2.7, 26.18], [-5.97, 4.78, 26.18], [-4.51, 0.62, 35.8], [-5.97, 6.86, 35.8], [-4.51, 6.86, 33.87], [-5.97, 0.62, 33.87], [-4.51, 0.62, 31.95], [-5.97, 6.86, 31.95], [-4.51, 6.86, 30.03], [-5.97, 0.62, 30.03], [-4.51, 0.62, 28.1], [-5.97, 6.86, 28.1], [-4.51, 6.86, 26.18], [-5.97, 0.62, 26.18]], "relaxed_positions_A": [[-4.37, 4.24, 7.4], [-4.36, 7.5, 7.64], [-2.18, 6.19, 8.19], [-4.36, 1.61, 8.62], [-2.18, 0.34, 9.37], [-2.18, 3.69, 9.94], [-4.36, 6.46, 10.81], [-4.36, 1.43, 11.26], [-2.18, 0.13, 12.07], [-4.37, 3.91, 12.29], [-2.18, 2.6, 13.1], [-2.18, 5.94, 13.6], [-4.37, 0.39, 14.46], [-4.37, 3.74, 14.96], [-2.18, 2.43, 15.77], [-4.37, 6.2, 16.01], [-2.18, 4.89, 16.82], [-2.18, 8.23, 17.32], [-4.37, 2.68, 18.18], [-4.37, 6.03, 18.68], [-2.17, 4.7, 19.52], [-4.38, 8.45, 19.78], [-2.08, 7.23, 20.56], [-2.18, 2.03, 20.96], [-4.37, 4.88, 21.72], [-4.39, -0.1, 22.43], [-2.26, 6.9, 23.17], [-4.41, 2.36, 23.46], [-2.44, 0.88, 24.53], [-2.41, 4.32, 24.31], [-0.0, 4.24, 7.4], [-8.73, 7.5, 7.64], [-6.54, 6.19, 8.19], [-8.73, 1.61, 8.62], [-6.55, 0.34, 9.37], [-6.55, 3.69, 9.94], [-8.73, 6.46, 10.81], [-8.73, 1.43, 11.26], [-6.55, 0.13, 12.07], [0.0, 3.91, 12.29], [-6.55, 2.6, 13.1], [-6.55, 5.94, 13.6], [0.0, 0.39, 14.46], [0.0, 3.74, 14.96], [-6.55, 2.43, 15.77], [0.0, 6.2, 16.01], [-6.55, 4.89, 16.82], [-6.55, 8.23, 17.32], [0.0, 2.68, 18.18], [0.0, 6.03, 18.68], [-6.56, 4.7, 19.53], [-8.74, 0.2, 19.63], [-6.68, 7.22, 20.58], [-6.52, 2.04, 20.89], [-0.05, 5.06, 21.81], [-8.77, 7.26, 24.34], [-6.52, 6.9, 23.19], [-0.07, 2.38, 24.82], [-6.39, 0.91, 24.51], [-6.42, 4.29, 24.29], [-7.35, 4.57, 36.46], [-0.08, 2.49, 36.46], [-7.35, 2.49, 34.54], [-0.08, 4.57, 34.54], [-7.35, 4.57, 32.62], [-0.08, 2.49, 32.62], [-7.35, 2.49, 30.65], [-0.08, 4.57, 30.66], [-7.37, 4.57, 28.67], [-0.08, 2.49, 28.68], [-7.24, 2.5, 26.76], [-0.08, 4.56, 26.72], [-7.35, 0.41, 36.46], [-0.08, 6.65, 36.46], [-7.35, 6.65, 34.54], [-0.08, 0.41, 34.54], [-7.35, 0.41, 32.62], [-0.08, 6.65, 32.62], [-7.36, 6.65, 30.65], [-0.08, 0.41, 30.67], [-7.38, 0.41, 28.69], [-0.08, 6.65, 28.65], [-7.28, 6.65, 26.67], [-0.08, 0.42, 26.71], [-1.53, 4.57, 36.46], [-2.99, 2.49, 36.46], [-1.53, 2.49, 34.54], [-2.99, 4.57, 34.54], [-1.53, 4.57, 32.62], [-2.99, 2.49, 32.62], [-1.53, 2.49, 30.65], [-2.97, 4.57, 30.68], [-1.51, 4.58, 28.67], [-3.01, 2.49, 28.72], [-1.64, 2.5, 26.76], [-3.05, 4.56, 26.93], [-1.53, 0.41, 36.46], [-2.99, 6.65, 36.46], [-1.53, 6.65, 34.54], [-2.99, 0.41, 34.54], [-1.53, 0.41, 32.62], [-2.99, 6.65, 32.62], [-1.52, 6.65, 30.65], [-2.97, 0.41, 30.69], [-1.51, 0.4, 28.69], [-2.99, 6.65, 28.72], [-1.59, 6.65, 26.67], [-3.03, 0.4, 26.95], [-4.44, 4.57, 36.46], [-5.9, 2.49, 36.46], [-4.44, 2.49, 34.54], [-5.9, 4.57, 34.54], [-4.44, 4.57, 32.62], [-5.9, 2.49, 32.62], [-4.44, 2.49, 30.67], [-5.91, 4.57, 30.68], [-4.44, 4.56, 28.75], [-5.88, 2.49, 28.72], [-4.44, 2.44, 26.52], [-5.84, 4.56, 26.93], [-4.44, 0.41, 36.46], [-5.9, 6.65, 36.46], [-4.44, 6.65, 34.54], [-5.9, 0.41, 34.54], [-4.44, 0.41, 32.62], [-5.9, 6.65, 32.62], [-4.44, 6.65, 30.67], [-5.91, 0.41, 30.69], [-4.44, 0.42, 28.77], [-5.9, 6.65, 28.72], [-4.44, 6.67, 26.73], [-5.86, 0.4, 26.95]], "largest_force_eV_per_A": 0.078}, "notes_on_the_results": {"warnings": ["The joined cell has rearranged, moving an atom of Mg in NaMgAs by 2.2 Å, and another search could end elsewhere.", "The crystals have begun to react or mix, and the values include that. These atoms have lost at least half of their shortest bonds to their own crystal, and are bonded to the other: 1 Mg of NaMgAs (from As to Co)."]}, "run_times": ["structure search with the learned potential PET-MAD and D3 (132 atoms): 191 s on 16 vCPUs (AMD EPYC).", "r²SCAN+rVV10 potentials and edges of a bulk crystal in our DFT code (6 atoms): 4 s on 16 vCPUs (AMD EPYC).", "HSE06 band edges of a bulk crystal in our DFT code (6 atoms): 12 s on 16 vCPUs (AMD EPYC).", "r²SCAN+rVV10 relaxation of a slab in our DFT code, 5 runs (60 to 132 atoms): 83 to 3,649 s each on 16 vCPUs (Intel Xeon).", "r²SCAN+rVV10 single point of a slab in our DFT code (132 atoms): 362 s on 60 vCPUs (AMD EPYC).", "r²SCAN+rVV10 single point of a slab in our DFT code, 2 runs (60 to 72 atoms): 40 to 73 s each on 16 vCPUs (AMD EPYC, Intel Xeon)."]}